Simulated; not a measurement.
{"series": "The ideal strength of diamond-cubic crystals in biaxial tension in (1 1 0)", "what_changes": "the crystal", "about": "These values are gathered from the members' own records, and the series may have further members that aren't given here. A pair of members is compared in the methods that have both. The methods disagree on it if two put it in opposite orders, each by more than any stated margin, and it's otherwise too close to tell if one is within that margin. Signs are counted likewise. A percentage is null where the mean size is within the margin. Agreement between methods doesn't show that they're right.", "quantities": [{"quantity": "the peak stress, in GPa", "methods_and_checks": ["The ideal strength is the first peak of the true stress against the engineering strain, along a path that keeps the cell's periodicity and the symmetry that the load leaves. It is an upper bound for a crystal with no defects, and real ones usually fail far below it. Each functional followed its own path in VASP 6.6.1 (a patched build), but any value of HSE06's is an estimate from a single point. Values of this sort haven't been checked against measurements."], "members": [{"member": "diamond-cubic C", "r2SCAN": 93.1, "PBEsol": 93.7, "RPBE": 85.0, "HSE06": 101.8}, {"member": "diamond-cubic Si", "r2SCAN": 18.7, "PBEsol": 17.8, "RPBE": 15.9, "HSE06": 19.8}, {"member": "diamond-cubic Ge", "note": "HSE06's estimate is rough, since on its coarser k-mesh the same estimate of r²SCAN's own stress is 14% off.", "r2SCAN": 12.3, "PBEsol": 11.1, "RPBE": 9.12, "HSE06": 13.0}], "agreement": {"margin": 0.2, "all methods": {"on_each_member's_sign": {"agree": 3, "disagree": 0}, "on_each_pair's_order": {"agree": 3, "disagree": 0}}, "PBEsol against r2SCAN": {"on_each_member's_sign": {"agree": 3, "disagree": 0}, "on_each_pair's_order": {"agree": 3, "disagree": 0}, "mean_difference": -0.5, "mean_absolute_difference_as_percent_of_the_mean_size": 2.2, "mean_absolute_difference_in_changes_between_members_as_percent_of_their_mean_size": 2.2}, "RPBE against r2SCAN": {"on_each_member's_sign": {"agree": 3, "disagree": 0}, "on_each_pair's_order": {"agree": 3, "disagree": 0}, "mean_difference": -4.69, "mean_absolute_difference_as_percent_of_the_mean_size": 11.3, "mean_absolute_difference_in_changes_between_members_as_percent_of_their_mean_size": 6.6}, "HSE06 against r2SCAN": {"on_each_member's_sign": {"agree": 3, "disagree": 0}, "on_each_pair's_order": {"agree": 3, "disagree": 0}, "mean_difference": 3.5, "mean_absolute_difference_as_percent_of_the_mean_size": 8.5, "mean_absolute_difference_in_changes_between_members_as_percent_of_their_mean_size": 9.9}}}, {"quantity": "the strain at the peak, in per cent", "methods_and_checks": ["The ideal strength is the first peak of the true stress against the engineering strain, along a path that keeps the cell's periodicity and the symmetry that the load leaves. It is an upper bound for a crystal with no defects, and real ones usually fail far below it. Each functional followed its own path in VASP 6.6.1 (a patched build), but any value of HSE06's is an estimate from a single point. Values of this sort haven't been checked against measurements."], "members": [{"member": "diamond-cubic C", "r2SCAN": 16.0, "PBEsol": 16.0, "RPBE": 16.0}, {"member": "diamond-cubic Si", "r2SCAN": 18.0, "PBEsol": 18.0, "RPBE": 16.0}, {"member": "diamond-cubic Ge", "note": "HSE06's estimate is rough, since on its coarser k-mesh the same estimate of r²SCAN's own stress is 14% off.", "r2SCAN": 16.0, "PBEsol": 14.0, "RPBE": 16.0}], "agreement": {"margin": 2.0, "all methods": {"on_each_member's_sign": {"agree": 3, "disagree": 0}, "on_each_pair's_order": {"agree": 0, "disagree": 0, "too_close_to_tell": 3}}, "PBEsol against r2SCAN": {"on_each_member's_sign": {"agree": 3, "disagree": 0}, "on_each_pair's_order": {"agree": 0, "disagree": 0, "too_close_to_tell": 3}, "mean_difference": -0.667, "mean_absolute_difference_as_percent_of_the_mean_size": 4.0, "mean_absolute_difference_in_changes_between_members_as_percent_of_their_mean_size": null}, "RPBE against r2SCAN": {"on_each_member's_sign": {"agree": 3, "disagree": 0}, "on_each_pair's_order": {"agree": 0, "disagree": 0, "too_close_to_tell": 3}, "mean_difference": -0.667, "mean_absolute_difference_as_percent_of_the_mean_size": 4.0, "mean_absolute_difference_in_changes_between_members_as_percent_of_their_mean_size": null}}}]}